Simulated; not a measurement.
{"formula": "HfFeC", "space_group": "P-62m", "property": "a calculation that gave no result", "of": {"calculation": "magnetocrystalline anisotropy", "settings": {"functional": "r2SCAN", "self-consistent": false}}, "method": {"name": "magnetocrystalline anisotropy, for the crystal as relaxed in r²SCAN", "program": "dft"}, "notes": ["The remaining notes are on the crystal's structure and ground state.", "A non-collinear magnetic order, of which none was calculated, may be lower.", "r²SCAN can give a metal moments that are too large, or that the real one lacks, and can choose the wrong order."], "caution": "The crystal's structure or ground state is in some doubt; see the notes after the results.", "structure": {"cell": {"a": 6.057, "c": 3.162}, "sites": [["Hf", "3f", 0.4085, 0, 0], ["Fe", "3g", 0.763, 0, 0.5], ["C", "1a", 0, 0, 0], ["C", "2d", "1/3", "2/3", 0.5]], "relaxed_in": "r²SCAN", "starting_structure": "a guess, made by putting other elements into a known structure and scaling its cell"}, "ground_state": {"method": "r²SCAN", "program": "dft", "energy_above_hull_meV_per_atom": 445, "magnetic_order": "ferrimagnetic", "kind_of_order_is_decided_in_this_method": false}, "notes_on_the_results": {"notes": ["The anisotropy is not settled, since the spins' response to spin–orbit coupling comes out unstable. An unstable response may be the method's fault, or the calculated collinear order may be no minimum.", "The remaining notes are on the crystal's structure and ground state.", "The magnetic order is undecided, since the lowest states are too close to rank with confidence.", "In its magnetic order, a distortion strains the crystal by up to 0.3% and shifts atoms by up to 0.02 Å, which is averaged out in the structure that is given."]}, "run_times": {"this_calculation": ["r²SCAN single point with force-theorem magnetic anisotropy, stopped by an error, 3 runs (9 atoms, 384 k-points, spin-polarised): 57 s to 1.7 min each on 16 vCPUs (AMD EPYC), summing to 4.1 min."]}}